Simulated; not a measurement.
{"material": "amorphous Si₇₃Al₂₇ oxynitride with 20% N", "family": "silicate, aluminate and oxynitride glasses", "design": {"Al": 27, "Mg": 0, "Sr": 0, "La": 0, "Y": 0, "Sc": 0, "Ta": 0, "Ti": 0, "nitrogen": 20}, "nominal_atomic_percent": {"Si": 27.08, "Al": 10.02, "O": 50.32, "N": 12.58}, "method": "One small cell of this glass, which a learned potential quenched from the melt. r²SCAN in the DFT code relaxed the atoms without spin, in a cell whose volume the potential had set, and HSE06 was run on the result. A gap lies between a cell's highest filled and lowest empty levels at Γ, so tail and defect states count. The formation energy is from the elements' crystals and O₂ and N₂ molecules, with no correction. The quench is many orders of magnitude faster than any real melt's, and the glass has no hydrogen or pores, so a deposited film may be denser or lighter. This composition may crystallise, unmix or lose nitrogen when it is really melted.", "check_against_measurements": "None of these values has been checked against measurements.", "atoms_in_the_cell": {"Al": 8, "N": 10, "O": 41, "Si": 22}, "shows_crystalline_order": false, "formation_energy_ev_per_atom": -2.526, "r2scan_gap_ev": 4.064, "hse06_gap_ev": 5.037, "relaxation": {"converged": true, "steps": 5, "energy_change_ev": -0.085, "largest_force_left_ev_per_angstrom": 0.042}, "structure_from_the_learned_potential": {"cubic_cell_side_angstrom": 10.211, "positions_angstrom": {"Al": [[8.533, 10.033, 1.639], [5.532, 0.073, 0.355], [5.699, 1.479, 8.367], [5.363, 6.082, 3.411], [7.812, 7.427, 6.895], [4.6, 4.632, 8.494], [6.464, 1.276, 5.382], [4.511, 8.742, 7.806]], "N": [[2.244, 5.046, 2.022], [5.006, 7.213, 4.77], [7.011, 5.782, 6.26], [0.519, 9.936, 5.067], [3.212, 9.578, 3.986], [9.398, 8.652, 0.709], [9.293, 1.498, 1.235], [8.25, 8.788, 8.21], [6.214, 4.48, 9.39], [6.234, 3.136, 5.036]], "O": [[9.988, 0.629, 7.512], [8.591, 3.996, 10.035], [7.531, 6.808, 10.03], [5.04, 10.091, 8.865], [4.037, 4.721, 3.906], [5.845, 0.241, 4.156], [8.699, 8.075, 5.528], [5.955, 7.834, 7.232], [5.067, 1.152, 6.63], [8.928, 5.785, 8.3], [2.313, 1.12, 6.956], [7.136, 3.21, 1.662], [4.631, 0.028, 1.771], [3.452, 8.558, 6.427], [3.672, 7.915, 9.032], [4.169, 2.024, 3.457], [9.864, 4.036, 1.972], [1.36, 1.08, 2.845], [1.26, 4.616, 4.56], [4.549, 3.785, 1.117], [1.532, 2.677, 0.771], [1.703, 7.483, 0.421], [8.539, 9.743, 3.345], [5.829, 1.828, 10.145], [6.875, 5.305, 3.619], [8.028, 0.301, 5.842], [1.403, 6.583, 8.187], [0.452, 2.335, 5.57], [7.105, 9.471, 0.539], [3.498, 3.09, 5.684], [4.232, 2.828, 8.196], [3.403, 5.484, 9.746], [8.872, 4.166, 5.139], [4.684, 6.324, 1.826], [2.498, 6.9, 4.275], [0.782, 4.846, 9.847], [1.012, 8.698, 2.637], [0.523, 4.377, 7.112], [4.407, 5.618, 7.095], [7.397, 1.311, 8.009], [1.336, 10.206, 0.496]], "Si": [[8.129, 8.354, 9.868], [8.427, 0.155, 7.561], [0.815, 1.321, 1.315], [9.034, 9.471, 4.831], [3.542, 8.095, 4.88], [5.989, 3.363, 0.502], [1.544, 9.871, 3.644], [8.712, 3.113, 1.22], [4.596, 3.218, 4.472], [0.806, 0.936, 6.281], [2.5, 6.934, 9.341], [1.043, 4.199, 1.117], [5.483, 6.526, 6.269], [7.285, 4.599, 5.036], [0.194, 3.914, 5.578], [3.645, 2.019, 6.851], [7.747, 5.277, 9.432], [2.401, 5.37, 3.731], [4.473, 0.385, 3.322], [0.33, 5.357, 8.372], [0.828, 8.714, 1.007], [3.751, 5.198, 1.184]]}}, "structure_relaxed_by_dft": {"cubic_cell_side_angstrom": 10.211, "positions_angstrom": {"Al": [[8.544, 10.024, 1.61], [5.515, 0.059, 0.366], [5.681, 1.478, 8.37], [5.403, 6.115, 3.411], [7.771, 7.482, 6.861], [4.614, 4.638, 8.498], [6.454, 1.282, 5.395], [4.475, 8.755, 7.796]], "N": [[2.258, 5.045, 2.025], [5.001, 7.219, 4.776], [7.008, 5.802, 6.276], [0.499, 9.943, 5.055], [3.198, 9.573, 3.994], [9.401, 8.651, 0.668], [9.319, 1.492, 1.208], [8.209, 8.818, 8.187], [6.226, 4.474, 9.396], [6.224, 3.146, 5.059]], "O": [[9.973, 0.648, 7.514], [8.609, 4.006, 10.037], [7.509, 6.812, 9.97], [5.026, 10.09, 8.875], [4.042, 4.73, 3.914], [5.829, 0.221, 4.19], [8.665, 8.08, 5.485], [5.921, 7.861, 7.211], [5.036, 1.133, 6.642], [8.976, 5.764, 8.309], [2.304, 1.111, 6.95], [7.158, 3.193, 1.662], [4.635, 0.021, 1.797], [3.406, 8.535, 6.434], [3.69, 7.905, 9.047], [4.17, 2.023, 3.476], [9.877, 4.023, 1.967], [1.366, 1.074, 2.842], [1.248, 4.608, 4.547], [4.574, 3.778, 1.141], [1.568, 2.668, 0.778], [1.715, 7.476, 0.433], [8.53, 9.773, 3.32], [5.836, 1.821, 10.149], [6.883, 5.288, 3.634], [8.028, 0.317, 5.833], [1.431, 6.565, 8.199], [0.449, 2.328, 5.558], [7.104, 9.477, 0.527], [3.48, 3.091, 5.684], [4.23, 2.83, 8.187], [3.419, 5.483, 9.776], [8.873, 4.173, 5.166], [4.694, 6.334, 1.84], [2.479, 6.899, 4.273], [0.81, 4.815, 9.85], [0.975, 8.71, 2.636], [0.567, 4.364, 7.11], [4.406, 5.618, 7.108], [7.378, 1.336, 7.991], [1.357, 10.186, 0.506]], "Si": [[8.116, 8.36, 9.84], [8.41, 0.182, 7.54], [0.849, 1.311, 1.305], [9.016, 9.48, 4.805], [3.53, 8.085, 4.886], [6.011, 3.356, 0.508], [1.532, 9.869, 3.642], [8.734, 3.101, 1.204], [4.585, 3.233, 4.477], [0.791, 0.928, 6.28], [2.514, 6.933, 9.356], [1.057, 4.181, 1.127], [5.472, 6.536, 6.281], [7.288, 4.605, 5.059], [0.2, 3.911, 5.582], [3.63, 2.021, 6.843], [7.774, 5.274, 9.406], [2.404, 5.371, 3.74], [4.463, 0.387, 3.351], [0.362, 5.339, 8.376], [0.823, 8.701, 1.006], [3.774, 5.194, 1.206]]}}, "run_times": ["a learned potential's quench at 7 K/ps in LAMMPS, 4 melts to a run, 4 runs (399 atoms): 3,354 to 4,564 s each on 4 vCPUs (AMD EPYC, Intel Xeon).", "a learned potential's quench of 6 small cells in LAMMPS (81 atoms): 190 s on 4 vCPUs (Intel Xeon).", "r²SCAN relaxation, 6 runs (78 to 81 atoms): 18 to 36 s each on 16 vCPUs (AMD EPYC, Intel Xeon).", "r²SCAN single point, 6 runs (78 to 81 atoms): 6 to 14 s each on 16 vCPUs (AMD EPYC, Intel Xeon).", "HSE06 single point, 6 runs (78 to 81 atoms): 15 to 30 s each on 16 vCPUs (AMD EPYC, Intel Xeon)."]}